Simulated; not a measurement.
{"series": "Diffusion of Cu in place of Si, with one Si vacancy, along grain boundaries of WSi2 (C11b)", "what_changes": "the boundary", "about": "These values are gathered from the members' own records, and the series may have further members that aren't given here. A pair of members is compared in the methods that have both. The methods disagree on it if two put it in opposite orders, each by more than any stated margin, and it's otherwise too close to tell if one is within that margin. Signs are counted likewise. A percentage is null where the mean size is within the margin. Agreement between methods doesn't show that they're right.", "quantities": [{"quantity": "migration barrier in the easiest direction, in eV", "methods_and_checks": ["r²SCAN forms and saddles in the DFT code, from a learned potential's search, with the other methods as single points on those structures, scaled to their own lattices. They're at 0 K, with one defect in a small periodic cell. Each migration barrier counts from the lowest state in its own cell, so a boundary that binds the mover can have a higher one than the crystal and still carry more. A migration barrier leaves out the cost of forming the defect. Antisites weren't sought beside a guest, while one of the host's own defects stands for any small group that was found with that atom less or more. Too few measurements could be compared to pass or fail our migration barriers in conducting compounds. The mean error of r²SCAN was 1.56 eV for 3 loosely measured activation energies of guests in films of TiN (205% of their size, with all of ours too high). Such measurements disagree widely, and a film may have open gaps between its grains."], "members": [{"member": "(103)[010] symmetric tilt boundary", "r²SCAN": 1.94, "PBEsol": 1.78, "RPBE": 1.71}, {"member": "(211) twin boundary", "r²SCAN": 1.65, "PBEsol": 1.54, "RPBE": 1.49}, {"member": "(112)[1-10] symmetric tilt boundary", "r²SCAN": 1.72, "PBEsol": 1.86, "RPBE": 1.68}, {"member": "(114)[1-10] symmetric tilt boundary", "r²SCAN": 1.46, "PBEsol": 1.44, "RPBE": 1.25}], "agreement": {"margin": 0.05, "all methods": {"on_each_member's_sign": {"agree": 4, "disagree": 0}, "on_each_pair's_order": {"agree": 5, "disagree": 1}}, "PBEsol against r²SCAN": {"on_each_member's_sign": {"agree": 4, "disagree": 0}, "on_each_pair's_order": {"agree": 5, "disagree": 1}, "mean_difference": -0.0375, "mean_absolute_difference_as_percent_of_the_mean_size": 6.4, "mean_absolute_difference_in_changes_between_members_as_percent_of_their_mean_size": 65.6}, "RPBE against r²SCAN": {"on_each_member's_sign": {"agree": 4, "disagree": 0}, "on_each_pair's_order": {"agree": 5, "disagree": 0, "too_close_to_tell": 1}, "mean_difference": -0.16, "mean_absolute_difference_as_percent_of_the_mean_size": 9.5, "mean_absolute_difference_in_changes_between_members_as_percent_of_their_mean_size": 41.1}}}, {"quantity": "segregation energy of the lowest state, in eV (negative where it's bound)", "methods_and_checks": [{"for": ["(103)[010] symmetric tilt boundary", "(211) twin boundary", "(114)[1-10] symmetric tilt boundary"], "about": "r²SCAN forms and saddles in the DFT code, from a learned potential's search, with the other methods as single points on those structures, scaled to their own lattices. They're at 0 K, with one defect in a small periodic cell. Each migration barrier counts from the lowest state in its own cell, so a boundary that binds the mover can have a higher one than the crystal and still carry more. A migration barrier leaves out the cost of forming the defect. Antisites weren't sought beside a guest, while one of the host's own defects stands for any small group that was found with that atom less or more. Too few measurements could be compared to pass or fail our migration barriers in conducting compounds. The mean error of r²SCAN was 1.56 eV for 3 loosely measured activation energies of guests in films of TiN (205% of their size, with all of ours too high). Such measurements disagree widely, and a film may have open gaps between its grains. The perfect crystal's energy, from which a segregation energy counts, is corrected to a cell of 432 sites, by a method's own change there, or else by that of r²SCAN (or RPBE, for RPBE+D4). In MoSi2 and WSi2 a defect's energy can converge slowly with the cell's size. So a weak binding's sign may differ at a lower coverage. "}, {"for": ["(112)[1-10] symmetric tilt boundary"], "about": "r²SCAN forms and saddles in the DFT code, from a learned potential's search, with the other methods as single points on those structures, scaled to their own lattices. They're at 0 K, with one defect in a small periodic cell. Each migration barrier counts from the lowest state in its own cell, so a boundary that binds the mover can have a higher one than the crystal and still carry more. A migration barrier leaves out the cost of forming the defect. Antisites weren't sought beside a guest, while one of the host's own defects stands for any small group that was found with that atom less or more. Too few measurements could be compared to pass or fail our migration barriers in conducting compounds. The mean error of r²SCAN was 1.56 eV for 3 loosely measured activation energies of guests in films of TiN (205% of their size, with all of ours too high). Such measurements disagree widely, and a film may have open gaps between its grains. In MoSi2 and WSi2 a defect's energy can converge slowly with the cell's size. So a weak binding's sign may differ at a lower coverage. For Si sites at this twin the two cells' errors mostly cancel, so the perfect crystal's usual cell is kept. "}], "members": [{"member": "(103)[010] symmetric tilt boundary", "r²SCAN": -2.46, "PBEsol": -2.24, "RPBE": -2.05}, {"member": "(211) twin boundary", "r²SCAN": -1.46, "PBEsol": -1.33, "RPBE": -1.11}, {"member": "(112)[1-10] symmetric tilt boundary", "r²SCAN": -1.8, "PBEsol": -1.93, "RPBE": -1.64}, {"member": "(114)[1-10] symmetric tilt boundary", "r²SCAN": -3.02, "PBEsol": -2.95, "RPBE": -2.59}], "agreement": {"margin": 0.05, "all methods": {"on_each_member's_sign": {"agree": 4, "disagree": 0}, "on_each_pair's_order": {"agree": 6, "disagree": 0}}, "PBEsol against r²SCAN": {"on_each_member's_sign": {"agree": 4, "disagree": 0}, "on_each_pair's_order": {"agree": 6, "disagree": 0}, "mean_difference": 0.0725, "mean_absolute_difference_as_percent_of_the_mean_size": 6.3, "mean_absolute_difference_in_changes_between_members_as_percent_of_their_mean_size": 20.8}, "RPBE against r²SCAN": {"on_each_member's_sign": {"agree": 4, "disagree": 0}, "on_each_pair's_order": {"agree": 6, "disagree": 0}, "mean_difference": 0.338, "mean_absolute_difference_as_percent_of_the_mean_size": 15.4, "mean_absolute_difference_in_changes_between_members_as_percent_of_their_mean_size": 16.3}}}, {"quantity": "migration barrier in the easiest direction less the perfect crystal's, in eV", "methods_and_checks": ["r²SCAN forms and saddles in the DFT code, from a learned potential's search, with the other methods as single points on those structures, scaled to their own lattices. They're at 0 K, with one defect in a small periodic cell. Each migration barrier counts from the lowest state in its own cell, so a boundary that binds the mover can have a higher one than the crystal and still carry more. A migration barrier leaves out the cost of forming the defect. Antisites weren't sought beside a guest, while one of the host's own defects stands for any small group that was found with that atom less or more. Too few measurements could be compared to pass or fail our migration barriers in conducting compounds. The mean error of r²SCAN was 1.56 eV for 3 loosely measured activation energies of guests in films of TiN (205% of their size, with all of ours too high). Such measurements disagree widely, and a film may have open gaps between its grains."], "members": [{"member": "(103)[010] symmetric tilt boundary", "r²SCAN": 1.37, "PBEsol": 1.14, "RPBE": 1.16}, {"member": "(211) twin boundary", "r²SCAN": 1.08, "PBEsol": 0.9, "RPBE": 0.94}, {"member": "(112)[1-10] symmetric tilt boundary", "r²SCAN": 1.14, "PBEsol": 1.21, "RPBE": 1.13}, {"member": "(114)[1-10] symmetric tilt boundary", "r²SCAN": 0.89, "PBEsol": 0.8, "RPBE": 0.7}], "agreement": {"margin": 0.05, "all methods": {"on_each_member's_sign": {"agree": 4, "disagree": 0}, "on_each_pair's_order": {"agree": 5, "disagree": 1}}, "PBEsol against r²SCAN": {"on_each_member's_sign": {"agree": 4, "disagree": 0}, "on_each_pair's_order": {"agree": 5, "disagree": 1}, "mean_difference": -0.108, "mean_absolute_difference_as_percent_of_the_mean_size": 12.7, "mean_absolute_difference_in_changes_between_members_as_percent_of_their_mean_size": 66.0}, "RPBE against r²SCAN": {"on_each_member's_sign": {"agree": 4, "disagree": 0}, "on_each_pair's_order": {"agree": 5, "disagree": 0, "too_close_to_tell": 1}, "mean_difference": -0.138, "mean_absolute_difference_as_percent_of_the_mean_size": 12.3, "mean_absolute_difference_in_changes_between_members_as_percent_of_their_mean_size": 43.3}}}, {"quantity": "activation energy of that mover's dilute flux in the easiest direction less the perfect crystal's, in eV (with the segregation energy counted)", "methods_and_checks": [{"for": ["(103)[010] symmetric tilt boundary", "(114)[1-10] symmetric tilt boundary"], "about": "r²SCAN forms and saddles in the DFT code, from a learned potential's search, with the other methods as single points on those structures, scaled to their own lattices. They're at 0 K, with one defect in a small periodic cell. Each migration barrier counts from the lowest state in its own cell, so a boundary that binds the mover can have a higher one than the crystal and still carry more. A migration barrier leaves out the cost of forming the defect. Antisites weren't sought beside a guest, while one of the host's own defects stands for any small group that was found with that atom less or more. Too few measurements could be compared to pass or fail our migration barriers in conducting compounds. The mean error of r²SCAN was 1.56 eV for 3 loosely measured activation energies of guests in films of TiN (205% of their size, with all of ours too high). Such measurements disagree widely, and a film may have open gaps between its grains. The perfect crystal's energy, from which a segregation energy counts, is corrected to a cell of 432 sites, by a method's own change there, or else by that of r²SCAN (or RPBE, for RPBE+D4). In MoSi2 and WSi2 a defect's energy can converge slowly with the cell's size. So a weak binding's sign may differ at a lower coverage. "}, {"for": ["(112)[1-10] symmetric tilt boundary"], "about": "r²SCAN forms and saddles in the DFT code, from a learned potential's search, with the other methods as single points on those structures, scaled to their own lattices. They're at 0 K, with one defect in a small periodic cell. Each migration barrier counts from the lowest state in its own cell, so a boundary that binds the mover can have a higher one than the crystal and still carry more. A migration barrier leaves out the cost of forming the defect. Antisites weren't sought beside a guest, while one of the host's own defects stands for any small group that was found with that atom less or more. Too few measurements could be compared to pass or fail our migration barriers in conducting compounds. The mean error of r²SCAN was 1.56 eV for 3 loosely measured activation energies of guests in films of TiN (205% of their size, with all of ours too high). Such measurements disagree widely, and a film may have open gaps between its grains. In MoSi2 and WSi2 a defect's energy can converge slowly with the cell's size. So a weak binding's sign may differ at a lower coverage. For Si sites at this twin the two cells' errors mostly cancel, so the perfect crystal's usual cell is kept. "}], "members": [{"member": "(103)[010] symmetric tilt boundary", "r²SCAN": -1.09, "PBEsol": -1.11, "RPBE": -0.9}, {"member": "(112)[1-10] symmetric tilt boundary", "r²SCAN": -0.66, "PBEsol": -0.72, "RPBE": -0.51}, {"member": "(114)[1-10] symmetric tilt boundary", "r²SCAN": -2.13, "PBEsol": -2.15, "RPBE": -1.88}], "agreement": {"margin": 0.05, "all methods": {"on_each_member's_sign": {"agree": 3, "disagree": 0}, "on_each_pair's_order": {"agree": 3, "disagree": 0}}, "PBEsol against r²SCAN": {"on_each_member's_sign": {"agree": 3, "disagree": 0}, "on_each_pair's_order": {"agree": 3, "disagree": 0}, "mean_difference": -0.0333, "mean_absolute_difference_as_percent_of_the_mean_size": 2.6, "mean_absolute_difference_in_changes_between_members_as_percent_of_their_mean_size": 2.7}, "RPBE against r²SCAN": {"on_each_member's_sign": {"agree": 3, "disagree": 0}, "on_each_pair's_order": {"agree": 3, "disagree": 0}, "mean_difference": 0.197, "mean_absolute_difference_as_percent_of_the_mean_size": 15.2, "mean_absolute_difference_in_changes_between_members_as_percent_of_their_mean_size": 6.8}}}]}